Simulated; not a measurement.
{"series": "Adsorption of the compounds MF6 on Si₀.₅Ge₀.₅(100)-(2×1), with one H on each dimer atom", "what_changes": "the central atom M", "about": "These values are gathered from the members' own records, and the series may have further members that aren't given here. A pair of members is compared in the methods that have both. The methods disagree on it if two put it in opposite orders, each by more than any stated margin, and it's otherwise too close to tell if one is within that margin. Signs are counted likewise. A percentage is null where the mean size is within the margin. Agreement between methods doesn't show that they're right.", "quantities": [{"quantity": "adsorption energy, in eV", "methods_and_checks": ["Plane-wave PAW DFT, with one adsorbate in a periodic slab's cell. A learned potential proposed the poses, r²SCAN+rVV10 relaxed the best, and the other functionals took its lowest structure, which they relaxed again on metals and left as it was elsewhere, so another form may be lower in them. Each value is for the lowest structure found in which the adsorbate stays whole, counted from the clean slab and the free adsorbate, and is negative for binding. A member that reacted in every start, or in effect in its lowest structure, is missing. Reactions weren't searched for and no barrier was calculated, so a member with no remark on a lower product may be only metastable too. Members can also differ in their cell, as each one's coverage shows, and unlike surfaces in their slab's thickness and in how fully they're ended."], "members": [{"member": "SF6", "note": "0.8 per nm²; no bond to the surface; the search also met a lower product of a reaction, at -3.61 eV in r²SCAN+rVV10; its class is unchecked against measurements", "r²SCAN+rVV10": -0.25, "rev-vdW-DF2": -0.2, "RPBE-D3": -0.19, "HSE06-D3": -0.25, "ωB97M-V": -0.27}, {"member": "MoF6", "note": "0.8 per nm²; no bond to the surface; the search also met a lower product of a reaction, at -1.92 eV in r²SCAN+rVV10; its class is unchecked against measurements; its own record has a doubt", "r²SCAN+rVV10": -0.61, "rev-vdW-DF2": -0.59, "RPBE-D3": -0.66, "HSE06-D3": -0.59}, {"member": "WF6", "note": "0.8 per nm²; no bond to the surface; its class is unchecked against measurements; its own record has a doubt", "r²SCAN+rVV10": -0.35, "rev-vdW-DF2": -0.3, "RPBE-D3": -0.38, "HSE06-D3": -0.42}], "agreement": {"margin": 0.05, "all methods": {"on_each_member's_sign": {"agree": 3, "disagree": 0}, "on_each_pair's_order": {"agree": 3, "disagree": 0}}, "rev-vdW-DF2 against r²SCAN+rVV10": {"on_each_member's_sign": {"agree": 3, "disagree": 0}, "on_each_pair's_order": {"agree": 3, "disagree": 0}, "mean_difference": 0.04, "mean_absolute_difference_as_percent_of_the_mean_size": 9.9, "mean_absolute_difference_in_changes_between_members_as_percent_of_their_mean_size": 8.3}, "RPBE-D3 against r²SCAN+rVV10": {"on_each_member's_sign": {"agree": 3, "disagree": 0}, "on_each_pair's_order": {"agree": 3, "disagree": 0}, "mean_difference": -0.00667, "mean_absolute_difference_as_percent_of_the_mean_size": 11.6, "mean_absolute_difference_in_changes_between_members_as_percent_of_their_mean_size": 30.6}, "HSE06-D3 against r²SCAN+rVV10": {"on_each_member's_sign": {"agree": 3, "disagree": 0}, "on_each_pair's_order": {"agree": 3, "disagree": 0}, "mean_difference": -0.0167, "mean_absolute_difference_as_percent_of_the_mean_size": 7.4, "mean_absolute_difference_in_changes_between_members_as_percent_of_their_mean_size": 25.0}}}]}